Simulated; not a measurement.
{"reaction": "Zr(NH2)F3 + NH3 → Zr(NH2)2F2 + HF", "what": "Protolysis in the gas: the NH2 of NH3 takes the place of F on Zr, and that leaves with its H.", "about": "One reaction of two uncharged molecules in the gas. The first is a precursor for atomic layer or chemical vapour deposition, a fragment of one or the product of its earlier exchanges, and the other a co-reactant, etchant, by-product or radical that it may meet. Such reactions run where doses overlap, and are only analogues of those on a surface. The reaction was listed by rule, so the same pair may react faster in another way, and its molecules may never have been made. Each is taken as a monomer, though some, such as BH3 and many of Al's, dimerise. Formulas show which atoms are joined, and no multiple bonds.", "method": {"program": "PySCF 2.15.1, in Gaussian basis sets with density fitting. Elements beyond Kr have scalar-relativistic core potentials, and lighter ones no relativity.", "search": "The learned potential OrbMol-v2 searched each molecule's shapes, conformers and spins. It sought the path from random guesses with the bonds half made, and by drawing the free molecules together, and followed each saddle down on both sides. Isomers of one complex are taken to interconvert freely.", "structures": "The lowest few forms of each molecule and the lowest path's saddles were relaxed in ωB97X-D3(BJ), in def2-TZVP with def2-SVP on C and H. So were that path's intermediates, and the reactants' complex and the deepest one where the potential binds them by over 34 kJ/mol, in one whole spin. That functional also gave the harmonic vibrations (by finite differences), the dipoles, the Mayer bond orders and the Hirshfeld charges, whose free atoms are spherical, spin-restricted Hartree–Fock ones.", "energies": "Single points on those structures in def2-TZVPD, with no counterpoise correction. ωB97M-V is the main method, and each molecule has the spin that is lowest in it. Open shells are unrestricted, and so is a singlet saddle, pair's complex or molecule with a partly filled d shell, where ωB97X-D3(BJ) finds that lower. Those states were tested for stability only in that functional, from which the others start. The d⁰ molecules of Cr, Ru and Os were tested too, unless a doubt says otherwise, but are taken as open shells only where all four functionals prefer that by 8 kJ/mol or more, since exact exchange favours it. Other singlet molecules are restricted and untested. r²SCAN has no exact exchange, and usually puts barriers too low. Spin–orbit coupling is left out, but for the levels of free O, OH and halogen atoms, which are from separate first-order PBE0 runs in our DFT code.", "CCSD(T)": "On restricted Hartree–Fock orbitals with a frozen core, in def2-TZVPP, plus MP2's change on going to def2-QZVPP. It isn't extrapolated to a complete basis. Transition metals' outer s and p shells, and the d shells of Ga to Br and In to I, are correlated in these valence bases with no counterpoise correction, which overbinds their saddles and complexes (by up to 26 kJ/mol, or 39%, in a few tests in MP2).", "thermal_terms": "Ideal gases at 1 bar, of rigid rotors with unscaled harmonic vibrations, each in one conformer. The entropy of modes under about 100 cm⁻¹ is damped by Grimme's formula. All the methods share these terms.", "rates": "Transition-state theory from the free reactants over each saddle, with Eckart's tunnelling. That is in series with their meeting, as hard spheres 5 Å across, and with the products' parting, by detailed balance with such a meeting (or for a single product, with its falling apart at kT/h). They're forward rates, in the limit of high pressure, with any complex in a steady state. An error of 10 kJ/mol changes one eightfold at 300 °C. The shared entropies' error can be tenfold too, and isn't in the spread."}, "known_errors": ["Against measurements on small molecules, ωB97M-V missed three of our five marks. Its reaction enthalpies are off by 7 kJ/mol on average (8%) in 27 cases with no transition metal, which passed, and by 20 (24%) in 14 with one, which missed. Its 16 rates of abstraction are off threefold on average, which passed. Its 12 other rates are off twentyfold, and their changes between like cases by 106%, which missed. The worst are its only two of transition metals: Ti(NMe2)4 with NH3 is ten million times too slow, for no known reason, and Fe(CO)4 with H2, which changes spin, 20,000 times too fast. Its 20 activation energies are off by 7 kJ/mol (42%), which missed. In that order CCSD(T), which lacks that Ti case, is off by 6%, 16%, elevenfold, eightfold and 21%. Four more cases have no calculated rate. Nearly all the rates are of silanes and germanes, and none is of Mo, W, Ru, Rh or Ir, nor of an exchange between centres, a silylation, an addition to an oxo or a transfer of O.", "In 47 random cases with a rate, most of them small, a separate search from other random starts gave one over ten times higher in 1 (2%), by 300,000 times, and over ten times lower in 2.", "DFT refines only the potential's lowest saddle for a stage, unless that fails. "], "molecules": {"Zr(NH2)F3": {"spin": "singlet", "reacting_bonds": ["Zr–F 1.91 Å, order 0.90"], "charges_e": ["Zr +0.97"], "dipole_D": 2.53, "symmetry_number": 1}, "NH3": {"spin": "singlet", "reacting_bonds": ["H–N 1.01 Å, order 1.00"], "dipole_D": 1.7, "symmetry_number": 3}, "Zr(NH2)2F2": {"spin": "singlet", "reacting_bonds": ["Zr–N 2.03 Å, order 1.00"], "charges_e": ["Zr +0.90"], "dipole_D": 2.76, "symmetry_number": 1}, "HF": {"spin": "singlet", "reacting_bonds": ["H–F 0.93 Å, order 0.97"], "dipole_D": 1.9, "symmetry_number": 1}}, "reaction_enthalpy_at_298_K_kJ_mol": {"ωB97M-V": 112.5, "PW6B95-D3(BJ)": 112.6, "PBE0-D3(BJ)": 109.4, "r²SCAN-D4": 117.5, "CCSD(T)": 108.1, "range": "9.4 kJ/mol, 8% of their mean size", "signs": "agree"}, "of_which_zero_point_kJ_mol": -6.1, "reaction_entropy_at_298_K_J_mol_K": -7.6, "ωB97M-V_reaction_free_energy_at_1_bar_kJ_mol": {"100 °C": 115.1, "200 °C": 115.2, "300 °C": 115.0, "400 °C": 114.5}, "paths": [{"whole_spin": "singlet", "tries": 72, "path": "The lowest found. A lower one may exist.", "stages": [{"no_barrier": "On the potential the free products can fall together into the reactants' complex with no barrier. ωB97X-D3(BJ) single points at 21 places on that approach, from +2 to -217 kJ/mol over those molecules in their lowest spins, show none over 4 kJ/mol, though one between two of them wouldn't show, and that functional and basis tend to bind more than ωB97M-V does."}], "lowest_complexes_found": [{"what": "the reactants' complex", "enthalpy_over_the_free_reactants_at_298_K_kJ_mol": {"ωB97M-V": -84.7, "PW6B95-D3(BJ)": -78.2, "PBE0-D3(BJ)": -79.4, "r²SCAN-D4": -82.1, "range": "6.5 kJ/mol, 8% of their mean size", "signs": "agree"}, "entropy_at_298_K_J_mol_K": -145.6, "parting": ["Zr–F 1.94 Å, order 0.85", "H–N 1.02 Å, order 0.97"], "forming": ["Zr–N 2.44 Å, order 0.29", "H–F 2.87 Å, order 0.00"], "charge_on_the_first_reactants_atoms_e": -0.27}]}], "rates": {"no_saddle": "The methods enter only by the reaction's free energy, so their agreement says nothing of the rate's error.", "°C": [100, 200, 300, 400], "log10_rate_constant_cm3_per_molecule_and_s": {"ωB97M-V": [-25.4, -21.9, -19.7, -18.0], "PW6B95-D3(BJ)": [-25.4, -22.0, -19.7, -18.0], "PBE0-D3(BJ)": [-25.0, -21.6, -19.4, -17.8], "r²SCAN-D4": [-26.1, -22.5, -20.1, -18.4], "CCSD(T)": [-24.8, -21.5, -19.3, -17.7], "range": [1.3, 1.0, 0.8, 0.7]}, "ωB97M-V_log10_chance_per_collision": [-16.1, -12.7, -10.5, -8.9], "ωB97M-V_limited_at_300_°C_by": "the products' parting, so this is only a ceiling, and the need to line up can make the real rate far lower"}, "run_times": ["search over shapes, conformers and spins, with the learned potential OrbMol-v2, 4 runs (2 to 9 atoms): 12 to 34 s each on 4 vCPUs (AMD EPYC).", "ωB97X-D3(BJ) relaxations and vibrations, and single points in four functionals, in PySCF, 2 runs (7 to 9 atoms): 193 to 245 s each on 8 vCPUs (AMD EPYC).", "ωB97X-D3(BJ) relaxations and vibrations, and single points in four functionals, in PySCF, 2 runs (2 to 4 atoms): 10 to 16 s each on 4 vCPUs (AMD EPYC).", "search for a reaction's path, with the learned potential OrbMol-v2 (11 atoms): 192 s on 16 vCPUs (Intel Xeon).", "ωB97X-D3(BJ) single points along a path, in PySCF (11 atoms): 652 s on 8 vCPUs (AMD EPYC).", "ωB97X-D3(BJ) relaxation of a complex, its vibrations, and single points in four functionals, in PySCF (11 atoms): 982 s on 8 vCPUs (AMD EPYC).", "CCSD(T) in a triple-zeta basis, and MP2 in that and a quadruple-zeta one, in PySCF, 2 runs (7 to 9 atoms): 426 to 683 s each on 8 vCPUs (AMD EPYC).", "CCSD(T) in a triple-zeta basis, and MP2 in that and a quadruple-zeta one, in PySCF, 2 runs (2 to 4 atoms): 4 to 8 s each on 4 vCPUs (AMD EPYC)."]}